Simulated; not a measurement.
{"series": "O replaced by S (3 for each (1×1) cell), on bare (001) faces of the class: oxide", "what_changes": "the material, and with it the slab's cell and thickness", "about": "These values are gathered from the members' own records, and the series may have further members that aren't given here. A pair of members is compared in the methods that have both. The methods disagree on it if two put it in opposite orders, each by more than any stated margin, and it's otherwise too close to tell if one is within that margin. Signs are counted likewise. A percentage is null where the mean size is within the margin. Agreement between methods doesn't show that they're right.", "quantities": [{"quantity": "the mean energy of O(surface) + H₂S(g) → S(surface) + H₂O(g), in eV", "methods_and_checks": [{"for": ["a rearranged form of bare monoclinic HfO₂(001), at 11.4 per nm²", "a rearranged form of bare monoclinic ZrO₂(001), at 11.2 per nm²"], "about": "r²SCAN+rVV10, on the lowest structures that a search on learned potentials and DFT's relaxations found. A mean or a change counts from the starting surface. RPBE, rev-vdW-DF2 and HSE06 are single points on the r²SCAN+rVV10 structures and lattice, and of those only rev-vdW-DF2 has dispersion. The cell keeps the untreated lattice, so a modified layer can be strained. Energies have no zero-point, thermal or spin–orbit terms, and none is a barrier. These values haven't been checked against measurements. The starting surface is a rearranged form, which a search with nothing added found below the surface as it was first made."}, {"for": ["bare monoclinic WO₃(001), at 5.5 per nm²"], "about": "r²SCAN+rVV10, on the lowest structures that a search on learned potentials and DFT's relaxations found. A mean or a change counts from the starting surface. RPBE, rev-vdW-DF2 and HSE06 are single points on the r²SCAN+rVV10 structures and lattice, and of those only rev-vdW-DF2 has dispersion. The cell keeps the untreated lattice, so a modified layer can be strained. Energies have no zero-point, thermal or spin–orbit terms, and none is a barrier. These values haven't been checked against measurements."}], "members": [{"member": "a rearranged form of bare monoclinic HfO₂(001), at 11.4 per nm²", "note": "Back bonds broken in the cell, besides those of the atoms that were exchanged: 6. Added atoms that lie beneath a neighbour: 0. Atoms other than H, N, O, S and halogens that lie over 1.2 Å from the starting places that they best match: 3 Hf (up to 2.1 Å). New bonds among the surface's own atoms: 2 Hf–O.", "r²SCAN+rVV10": 0.38, "RPBE": 0.5, "rev-vdW-DF2": 0.37, "HSE06": 0.35}, {"member": "a rearranged form of bare monoclinic ZrO₂(001), at 11.2 per nm²", "note": "Back bonds broken in the cell, besides those of the atoms that were exchanged: 6. Added atoms that lie beneath a neighbour: 0. Atoms other than H, N, O, S and halogens that lie over 1.2 Å from the starting places that they best match: 3 Zr (up to 2.1 Å). New bonds among the surface's own atoms: 2 Zr–O.", "r²SCAN+rVV10": 0.29, "RPBE": 0.45, "rev-vdW-DF2": 0.3, "HSE06": 0.3}, {"member": "bare monoclinic WO₃(001), at 5.5 per nm²", "note": "The added atoms lie on the surface, and break none of its back bonds.", "r²SCAN+rVV10": 0.28, "RPBE": 0.42, "rev-vdW-DF2": 0.24, "HSE06": 0.36}], "agreement": {"margin": 0.03, "all methods": {"on_each_member's_sign": {"agree": 3, "disagree": 0}, "on_each_pair's_order": {"agree": 1, "disagree": 1, "too_close_to_tell": 1}}, "RPBE against r²SCAN+rVV10": {"on_each_member's_sign": {"agree": 3, "disagree": 0}, "on_each_pair's_order": {"agree": 2, "disagree": 0, "too_close_to_tell": 1}, "mean_difference": 0.14, "mean_absolute_difference_as_percent_of_the_mean_size": 44.2, "mean_absolute_difference_in_changes_between_members_as_percent_of_their_mean_size": 40.0}, "rev-vdW-DF2 against r²SCAN+rVV10": {"on_each_member's_sign": {"agree": 3, "disagree": 0}, "on_each_pair's_order": {"agree": 2, "disagree": 0, "too_close_to_tell": 1}, "mean_difference": -0.0133, "mean_absolute_difference_as_percent_of_the_mean_size": 6.3, "mean_absolute_difference_in_changes_between_members_as_percent_of_their_mean_size": 50.0}, "HSE06 against r²SCAN+rVV10": {"on_each_member's_sign": {"agree": 3, "disagree": 0}, "on_each_pair's_order": {"agree": 1, "disagree": 0, "too_close_to_tell": 2}, "mean_difference": 0.02, "mean_absolute_difference_as_percent_of_the_mean_size": 12.6, "mean_absolute_difference_in_changes_between_members_as_percent_of_their_mean_size": 110.0}}}, {"quantity": "the rise of the vacuum level over the slab's inside, in eV", "methods_and_checks": [{"for": ["a rearranged form of bare monoclinic HfO₂(001), at 11.4 per nm²", "a rearranged form of bare monoclinic ZrO₂(001), at 11.2 per nm²"], "about": "r²SCAN+rVV10, on the lowest structures that a search on learned potentials and DFT's relaxations found. A mean or a change counts from the starting surface. RPBE, rev-vdW-DF2 and HSE06 are single points on the r²SCAN+rVV10 structures and lattice, and of those only rev-vdW-DF2 has dispersion. The cell keeps the untreated lattice, so a modified layer can be strained. Energies have no zero-point, thermal or spin–orbit terms, and none is a barrier. These values haven't been checked against measurements. The starting surface is a rearranged form, which a search with nothing added found below the surface as it was first made. A rebuilt layer's shift of levels depends on the structure that its search ended in, which all the methods share. In 76 such layers a second search moved it by a mean 22% (0.24 eV) in r²SCAN+rVV10, and by up to 2 eV, with a change of sign. It moved 78 plain overlayers' shifts by a mean 4%, and seven of those by 0.05 to 0.5 eV."}, {"for": ["bare monoclinic WO₃(001), at 5.5 per nm²"], "about": "r²SCAN+rVV10, on the lowest structures that a search on learned potentials and DFT's relaxations found. A mean or a change counts from the starting surface. RPBE, rev-vdW-DF2 and HSE06 are single points on the r²SCAN+rVV10 structures and lattice, and of those only rev-vdW-DF2 has dispersion. The cell keeps the untreated lattice, so a modified layer can be strained. Energies have no zero-point, thermal or spin–orbit terms, and none is a barrier. These values haven't been checked against measurements."}], "members": [{"member": "a rearranged form of bare monoclinic HfO₂(001), at 11.4 per nm²", "r²SCAN+rVV10": 0.39, "RPBE": 0.42, "rev-vdW-DF2": 0.3, "HSE06": 0.35}, {"member": "a rearranged form of bare monoclinic ZrO₂(001), at 11.2 per nm²", "r²SCAN+rVV10": 0.49, "RPBE": 0.51, "rev-vdW-DF2": 0.39, "HSE06": 0.44}, {"member": "bare monoclinic WO₃(001), at 5.5 per nm²", "r²SCAN+rVV10": -0.74, "RPBE": -0.67, "rev-vdW-DF2": -0.82, "HSE06": -0.85}], "agreement": {"margin": 0.03, "all methods": {"on_each_member's_sign": {"agree": 3, "disagree": 0}, "on_each_pair's_order": {"agree": 3, "disagree": 0}}, "RPBE against r²SCAN+rVV10": {"on_each_member's_sign": {"agree": 3, "disagree": 0}, "on_each_pair's_order": {"agree": 3, "disagree": 0}, "mean_difference": 0.04, "mean_absolute_difference_as_percent_of_the_mean_size": 7.4, "mean_absolute_difference_in_changes_between_members_as_percent_of_their_mean_size": 4.1}, "rev-vdW-DF2 against r²SCAN+rVV10": {"on_each_member's_sign": {"agree": 3, "disagree": 0}, "on_each_pair's_order": {"agree": 3, "disagree": 0}, "mean_difference": -0.09, "mean_absolute_difference_as_percent_of_the_mean_size": 16.7, "mean_absolute_difference_in_changes_between_members_as_percent_of_their_mean_size": 1.6}, "HSE06 against r²SCAN+rVV10": {"on_each_member's_sign": {"agree": 3, "disagree": 0}, "on_each_pair's_order": {"agree": 3, "disagree": 0}, "mean_difference": -0.0667, "mean_absolute_difference_as_percent_of_the_mean_size": 12.3, "mean_absolute_difference_in_changes_between_members_as_percent_of_their_mean_size": 5.7}}}]}